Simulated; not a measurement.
{"formula": "CmMnAsO", "space_group": "P4/nmm", "property": "effective masses", "method": {"name": "r²SCAN without spin–orbit coupling or phonons, as the bare bands' conductivity masses, averaged over each edge's carriers at 300 K", "program": "The DFT code and BoltzTraP2 26.3.1", "known_error": "We have no test on magnets or on bands as narrow as its electrons', whose masses depend strongly on the functional, and whose real carriers often hop as small polarons."}, "notes": ["A carrier's mass is the harmonic mean over directions.", "The distance to the next band is the least at one k-point, among the states within 0.1 eV of the edge.", "The masses are averaged over magnetic domains.", "The moments are held in their order, which a real crystal may have lost at 300 K. Another order, even of nearly the same energy, can halve or double a heavy mass.", "In reality an actinide's 5f bands are much changed by spin–orbit coupling and by correlation, which are left out, so the figures for any edge that is made of them are only a rough guide.", "The remaining notes are on the crystal's structure and ground state.", "Nearly all the compounds of Cm from which the hull is built are copies of like elements' compounds, so a missing competing phase is likelier than usual.", "r²SCAN can choose the wrong magnetic order, or give one to a crystal that really has none."], "caution": "Some of these results are doubtful; see the notes after them.", "values": {"electron_mass_mₑ": 3.3, "electron_masses_by_direction_mₑ": {"in the ab plane": 2.3, "along c": 20}, "electron_density_of_states_mass_mₑ": 4.8, "effective_density_of_conduction_states_at_300_K_per_cm3": 2.7e+20, "conduction_bottom_at": "M", "distance_to_the_next_conduction_band_of_its_spin_eV": 0.05, "hole_mass_mₑ": 0.61, "hole_masses_by_direction_mₑ": {"in the ab plane": 0.41, "along c": 18}, "hole_density_of_states_mass_mₑ": 1.9, "effective_density_of_valence_states_at_300_K_per_cm3": 6.5e+19, "valence_top_at": "Γ", "distance_to_the_next_valence_band_of_its_spin_eV": 0.0}, "structure": {"origin_choice": 2, "cell": {"a": 4.019, "c": 8.885}, "sites": [["Cm", "2c", 0.25, 0.25, 0.3688], ["Mn", "2a", 0.75, 0.25, 0], ["As", "2c", 0.25, 0.25, 0.8273], ["O", "2b", 0.75, 0.25, 0.5]], "relaxed_in": "r²SCAN", "starting_structure": "a guess, made by putting other elements into another crystal's structure, with its cell estimated from like compounds, by learned potentials and a fit to DFT's volumes"}, "ground_state": {"method": "r²SCAN", "program": "dft", "energy_above_hull_meV_per_atom": 0, "magnetic_order": "antiferromagnetic", "kind_of_order_is_decided_in_this_method": false}, "notes_on_the_results": {"notes": ["The gap of these bands, 0.78 eV, is well under HSE06's, 1.45, so their edges may be other states than the real ones, or have other shapes.", "The remaining notes are on the crystal's structure and ground state.", "Without a U, the gap in r²SCAN of a compound with moments on an open d shell can be several times too narrow.", "Its orders lie further apart than couplings of spins could put them, mostly by their fillings of the 5f orbitals, so the order is in doubt."]}, "run_times": {"this_property": ["r²SCAN single point with band energies, 6 runs (8 atoms, 294 k-points, spin-polarised): from 21 s (bands at 137 k-points) to 67 s (bands at 246 k-points) on 16 vCPUs, summing to 4.0 min.", "BoltzTraP2, band interpolation and Boltzmann transport (8 atoms, 10 bands, 693 irreducible k-points): 52 s on 4 vCPUs (AMD EPYC).", "Together these used 68 vCPU-minutes."]}}